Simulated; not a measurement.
{"property": "nucleation of a metal on a surface: a small cluster, flat against heaped", "metal": "Co", "atoms": 4, "substrate": "bare GaN(10-10)", "series": ["Co clusters on bare GaN(10-10), by the number of atoms", "Clusters of 4 atoms on bare GaN(10-10), by the metal", "Clusters of 4 Co atoms, by the substrate"], "slab": "The slab was cut from the bulk crystal, with 4 bilayers and a bare, relaxed back. The lowest 2 are held. Its cell has 96 atoms.", "method": "Plane-wave PAW DFT, with a dipole correction, a 2×2 k-mesh and 0.03 eV of Gaussian smearing, from which the energies are extrapolated to none. r²SCAN+rVV10 (cutoff 510 eV) chose the structures. PBEsol (510 eV) and rev-vdW-DF2 (510 eV) relaxed those again wherever they give a value, with no wider search. All are on r²SCAN+rVV10's lattice. HSE06+D3(BJ) (510 eV) gives single points on r²SCAN+rVV10's structures. In the DFT code each final energy had a search for lower electronic states with collinear spins, which doesn't try every magnetic order. There is no spin–orbit, zero-point or thermal term, and no vibrations were calculated. The free atom is in each method's lowest state, which needn't be the real atom's.", "search": "The learned potentials PET-MAD-S v1.6.0 and PET-OMat-S v1.0.0 (with D3) and a third one relaxed 450 random, grown and altered starts, and any that split or came within 4.3 Å of its periodic image was dropped. r²SCAN+rVV10 at 450 eV on a 1×1 k-mesh shifted off Γ began to relax 22 of their low structures, and went on with 9, of which 3 had the full settings. A potential also chose some of the relaxations' steps, but every structure here ends on DFT's own forces (at most 0.06 eV/Å, or 0.08 in the other relaxed methods). In PBEsol and rev-vdW-DF2 the lone adatom is a lower one, at another site or spin than the one that is printed, from a separate search for its diffusion in the same cell. The clusters had no such search, so that is left out of the agreement on the binding's sign.", "definitions": "A cluster is heaped if an atom sits on top of others, or stands over 1.2 Å above one and clearly further from the slab, so an upright one counts. Any other is called flat, and can be tilted, puckered or even three-dimensional. Either may be a saddle. One under which a bond of the slab has parted counts apart, as reacted. Reactions, alloying and defects weren't searched for. But for their difference, the energies are of the lower of flat and heaped, and a positive binding is a gain.", "known_errors": "This method missed our own marks against measurements. In r²SCAN+rVV10, dimers' binding on metals had a median error of 47% (0.09 eV; always guessing the measured median gives 34%), too strong in 6 of 14, with the right sign in 10 of 11 changes over 0.1 eV. Lone atoms' binding, nearly all on metals, had a median error of 26% (0.53 eV; always guessing the measured median gives 15%), too strong in 21 of 26, with the right sign in 48 of 62 changes over 0.1 eV. Whether the flat cluster of six is the lower gave the observed wetting in 50 of 59 pairs, and wrongly said 'wets' in 9 and 'does not wet' in 0, while guessing that metals alone are wetted gets 50. No nitride, silica or passivated face was among these. A search of twice the effort from another seed, on 25 random pairs of this sort, ended over 0.1 eV lower for 8 of 129 structures and as much higher for 1 (by at most 1.2 eV, or 11% of that one's binding against free atoms). It found 6 forms that the first hadn't, and missed 3. With a denser mesh (and a metal one layer thicker) or a wider sheet, the binding per atom of 12 clusters of four against free atoms moved by at most 0.09 eV (2%). Heaped less flat moved by at most 0.11 eV (10% of its mean size), but for one case whose new search missed the lowest heap, by 2.0 eV.", "doubts": ["Some of these results are doubtful; see the notes after them."], "note": "Its flat form's atoms differ in height by 0.9 Å, so that form isn't a level layer.", "energies_eV": {"heaped less flat, for the whole cluster (positive if flat is lower)": {"r²SCAN+rVV10": 0.46, "PBEsol": 0.43, "rev-vdW-DF2": 0.35, "HSE06+D3(BJ)": 0.64}, "binding per atom, against lone adatoms": {"r²SCAN+rVV10": 0.63, "PBEsol": 0.93, "rev-vdW-DF2": 0.87, "HSE06+D3(BJ)": 0.33}, "binding of the last atom, against a lone adatom": {"r²SCAN+rVV10": 0.83, "PBEsol": 1.13, "rev-vdW-DF2": 0.94}, "energy per atom over the bulk metal": {"r²SCAN+rVV10": 1.46, "PBEsol": 1.71, "rev-vdW-DF2": 1.54}, "binding per atom, against free atoms": {"r²SCAN+rVV10": 3.43, "PBEsol": 4.11, "rev-vdW-DF2": 3.63, "HSE06+D3(BJ)": 2.71}, "binding against two clusters, of 2 and 2 atoms": {"r²SCAN+rVV10": 0.75, "PBEsol": 0.95, "rev-vdW-DF2": 0.55, "HSE06+D3(BJ)": 1.23}}, "agreement_on_the_sign": {"heaped less flat, for the whole cluster (positive if flat is lower)": "all 4 methods agree", "binding per atom, against lone adatoms": "all 2 methods agree"}, "structures_in_r²SCAN+rVV10": {"surface_cell_ang": [[10.85, 0.0], [-4.94, 9.09]], "flat": {"shape": "three-dimensional", "raised_atoms": 0, "distances_between_neighbours_ang": [2.26, 2.3, 2.3, 2.61], "each_atom's_nearest_in_the_slab_ang": ["N 1.94", "N 1.94", "Ga 2.59, Ga 2.59", "N 2.00, N 2.00"], "heights_over_the_clean_slab's_highest_atom_but_H_ang": [1.55, 1.55, 2.24, 1.34], "largest_move_of_a_slab_atom_but_H_ang": 0.48, "bader_charge_e": 0.96, "atoms'_Hirshfeld_moments_muB": [1.9, 1.9, 2.1, 2.0], "moment_of_the_cell_muB": 8.0, "highest_filled_and_lowest_empty_level_on_the_mesh_from_the_vacuum_eV": [-3.93, -3.64], "binding_within_the_cluster_lifted_off_and_frozen_eV": 6.26, "binding_of_that_frozen_cluster_to_the_slab_eV": 7.45, "distance_to_its_periodic_image_ang": 6.6, "atoms_from_its_middle_ang": ["Co 1.81 -0.61 -0.12", "Co -0.48 -1.85 -0.12", "Co -0.17 0.32 0.57", "Co -1.16 2.15 -0.33"], "nearest_slab_atoms_ang": ["N 2.61 -1.47 -1.66", "N -0.18 -2.99 -1.66", "N 0.07 3.04 -1.63", "N -2.58 1.60 -1.63", "Ga -1.55 2.85 -2.67", "Ga -1.66 -0.16 -1.49", "Ga 1.04 1.31 -1.49", "Ga 0.87 -1.61 -2.57", "Ga -1.94 -3.19 -2.49", "Ga 3.73 -0.11 -2.49", "N -0.03 0.07 -2.65", "N -2.80 -1.46 -2.54", "N 2.75 1.56 -2.54"]}, "heaped": {"shape": "three-dimensional", "raised_atoms": 1, "distances_between_neighbours_ang": [2.23, 2.23, 2.29, 2.29, 2.38, 2.61], "each_atom's_nearest_in_the_slab_ang": ["N 1.86", "N 1.86", "Ga 2.57, Ga 2.57", "N 4.01"], "heights_over_the_clean_slab's_highest_atom_but_H_ang": [1.75, 1.75, 2.11, 3.63], "largest_move_of_a_slab_atom_but_H_ang": 0.36, "bader_charge_e": 0.55, "atoms'_Hirshfeld_moments_muB": [1.9, 1.9, 2.2, 2.1], "moment_of_the_cell_muB": 8.0, "highest_filled_and_lowest_empty_level_on_the_mesh_from_the_vacuum_eV": [-4.27, -3.46], "binding_within_the_cluster_lifted_off_and_frozen_eV": 7.1, "binding_of_that_frozen_cluster_to_the_slab_eV": 6.16, "distance_to_its_periodic_image_ang": 8.4, "atoms_from_its_middle_ang": ["Co 0.84 0.95 -0.56", "Co -1.25 -0.19 -0.56", "Co 0.72 -1.31 -0.20", "Co -0.31 0.55 1.32"], "nearest_slab_atoms_ang": ["N -1.73 -0.18 -2.36", "N 1.09 1.35 -2.35", "Ga -0.71 -1.88 -2.27", "Ga 1.96 -0.44 -2.27", "Ga -0.61 1.12 -3.20", "N 0.93 -1.72 -3.29", "Ga 2.21 2.66 -3.14", "Ga -3.44 -0.41 -3.14"]}}, "states_in_HSE06+D3(BJ)": {"flat": {"moment_of_the_cell_muB": 8.0, "highest_filled_and_lowest_empty_level_on_the_mesh_from_the_vacuum_eV": [-4.03, -3.08]}, "heaped": {"moment_of_the_cell_muB": 8.0, "highest_filled_and_lowest_empty_level_on_the_mesh_from_the_vacuum_eV": [-4.4, -3.17]}, "clean slab": {"band_edges_from_the_vacuum_on_a_2x2_mesh_through_Gamma_eV": [-6.27, -3.46]}, "D3's_part_of_heaped_less_flat_which_can_jump_with_coordination_eV": 0.23}, "lone_adatom": {"binding_against_the_free_atom_eV": {"r²SCAN+rVV10": 2.8, "PBEsol": 3.18, "rev-vdW-DF2": 2.76, "HSE06+D3(BJ)": 2.38}, "in_r²SCAN+rVV10": {"each_atom's_nearest_in_the_slab_ang": ["N 1.91"], "heights_over_the_clean_slab's_highest_atom_but_H_ang": [1.51], "largest_move_of_a_slab_atom_but_H_ang": 0.38, "bader_charge_e": 0.36, "atoms'_Hirshfeld_moments_muB": [2.7], "moment_of_the_cell_muB": 3.0, "highest_filled_and_lowest_empty_level_on_the_mesh_from_the_vacuum_eV": [-4.85, -3.71]}}, "free_atom's_unpaired_electrons": {"r²SCAN+rVV10": 3.0, "PBEsol": 3.0, "rev-vdW-DF2": 3.0, "HSE06+D3(BJ)": 3.0}, "bulk_metal_cohesive_energy_eV": {"r²SCAN+rVV10": 4.89, "PBEsol": 5.82, "rev-vdW-DF2": 5.17}, "fcc_Co_over_the_hcp_that_is_the_reference_eV": {"r²SCAN+rVV10": -0.04, "PBEsol": 0.02, "rev-vdW-DF2": 0.02}, "clean_slab_in_r²SCAN+rVV10": {"band_edges_from_the_vacuum_on_a_2x2_mesh_through_Gamma_eV": [-5.87, -3.91]}, "other_runs": "Those of the lone adatom, the clean slab and the other references are in this pair's record of two atoms, and each smaller cluster's in its own.", "notes_on_the_results": {"doubts": ["The lone adatom is only metastable. A separate search found one that stretches or opens a bond of the surface, and is more strongly bound by 0.60 eV in r²SCAN+rVV10 (18% of its binding).", "The program questioned the state or energy of the flat cluster in HSE06+D3(BJ) (dispersion_reference_change)."]}, "run_times": ["relaxations with a learned potential, and not DFT, 5 runs (100 atoms): 1 to 14 s each on one shared H100.", "search for a cluster's structures on the learned potential PET-MAD-S v1.6.0 (100 atoms): 550 s on 8 vCPUs (AMD EPYC).", "search for a cluster's structures on the learned potential PET-OMat-S v1.0.0 (100 atoms): 738 s on 8 vCPUs (AMD EPYC).", "r²SCAN+rVV10 points of a first look at a cluster, in the DFT code, 9 runs (100 atoms): 130 to 1,144 s each on 8 vCPUs (AMD EPYC, Intel Xeon).", "r²SCAN+rVV10 points of a first look at a cluster (first steps chosen on PET-MAD-S v1.6.0, corrected to them), in the DFT code, 5 runs (100 atoms): 141 to 1,072 s each on 8 vCPUs (AMD EPYC, Intel Xeon).", "r²SCAN+rVV10 points of a first look at a cluster (first steps chosen on PET-OMat-S v1.0.0, corrected to them), in the DFT code, 8 runs (100 atoms): 142 to 878 s each on 8 vCPUs (AMD EPYC, Intel Xeon).", "r²SCAN+rVV10 points that relax a cluster, in the DFT code, 3 runs (100 atoms): 141 to 758 s each on 8 vCPUs (AMD EPYC, Intel Xeon).", "r²SCAN+rVV10 points that relax a cluster (first steps chosen on PET-MAD-S v1.6.0, corrected to them), in the DFT code, 2 runs (100 atoms): 751 to 844 s each on 8 vCPUs (AMD EPYC, Intel Xeon).", "r²SCAN+rVV10 points that relax a cluster (first steps chosen on PET-OMat-S v1.0.0, corrected to them), in the DFT code, 4 runs (100 atoms): 113 to 702 s each on 8 vCPUs (AMD EPYC, Intel Xeon).", "r²SCAN+rVV10 points that relax a cluster, with the search for lower states (first steps chosen on PET-MAD-S v1.6.0, corrected to them), in the DFT code (100 atoms): 2,545 s on 16 vCPUs (AMD EPYC 9755).", "r²SCAN+rVV10 points that relax a cluster, with the search for lower states, in the DFT code, 2 runs (100 atoms): 1,205 to 3,596 s each on 16 vCPUs (AMD EPYC, Intel Xeon).", "PBEsol points that relax a cluster, with the search for lower states (first steps chosen on PET-MAD-S v1.6.0, corrected to them), in the DFT code (100 atoms): 554 s on 16 vCPUs (AMD EPYC).", "rev-vdW-DF2 points that relax a cluster, with the search for lower states (first steps chosen on PET-MAD-S v1.6.0, corrected to them), in the DFT code (100 atoms): 1,576 s on 16 vCPUs (Intel Xeon).", "HSE06+D3(BJ) single point of a cluster on its slab, with the search for lower states, in the DFT code, 2 runs (100 atoms): 5,147 to 12,608 s each on 32 vCPUs (AMD EPYC, AMD EPYC 9755).", "r²SCAN+rVV10 single points of a cluster lifted off its slab, with the search for lower states, in the DFT code, 2 runs (4 atoms): 669 to 850 s each on 8 vCPUs (Intel Xeon).", "PBEsol points that relax a cluster, with the search for lower states, in the DFT code (100 atoms): 533 s on 16 vCPUs (AMD EPYC).", "rev-vdW-DF2 points that relax a cluster, with the search for lower states, in the DFT code (100 atoms): 467 s on 16 vCPUs (AMD EPYC)."]}